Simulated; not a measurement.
{"series": "On fluorinated α-Al₂O₃(0001), with 10.2 F per nm², one Al atom takes one NH₃ after another", "what_changes": "their number", "about": "These values are gathered from the members' own records, and the series may have further members that aren't given here. A pair of members is compared in the methods that have both. The methods disagree on it if two put it in opposite orders, each by more than any stated margin, and it's otherwise too close to tell if one is within that margin. Signs are counted likewise. A percentage is null where the mean size is within the margin. Agreement between methods doesn't show that they're right.", "quantities": [{"quantity": "the energy to take up the last ligand, in eV", "methods_and_checks": ["A model of a step in thermal atomic layer etching. Materials and reagents are varied systematically, so this pair needn't be a known or workable etch. Each value is the energy of its equation's right side less the left, so a large positive one is a very unfavourable step. What isn't in square brackets is a gas. Each gas is the one written molecule, though some would condense or form dimers, as those of Al and Ga do strongly. Plane-wave PAW DFT, with no zero-point terms. Learned potentials proposed the structures, r²SCAN+rVV10 converged them, and any other method is a single point on those. RPBE has no dispersion term, so can put a state that dispersion binds, as it does a large adsorbed molecule, far too high. This sort of step hasn't been checked against measurements on surfaces. With two or more ligands on the atom, one search alone can miss a far lower form. "], "members": [{"member": "1", "note": "[surface] + NH₃ → [Al with 1 NH₃]. It starts from a rebuilt surface, 0.97 eV below the prepared one in r²SCAN+rVV10, in which the Al atom has moved 5.5 Å and has 3 F and 3 O as neighbours. With 1 NH₃, 1 of the surface's own F has gone to a new site, and that state's energy includes this, on which the methods can differ much. Its own record lists a doubt.", "r²SCAN+rVV10": -2.02, "HSE06-D3(BJ)": -2.03, "rev-vdW-DF2": -1.9, "RPBE": -1.59, "ωB97M-V": -1.95}, {"member": "2", "note": "[Al with 1 NH₃] + NH₃ → [Al with 2 NH₃]. It starts from a rebuilt surface, 0.97 eV below the prepared one in r²SCAN+rVV10, in which the Al atom has moved 5.5 Å and has 3 F and 3 O as neighbours. With 1 NH₃, 1 of the surface's own F has gone to a new site, and that state's energy includes this, on which the methods can differ much. With 2 NH₃, 2 of the surface's own F have gone to new sites, and that state's energy includes this, on which the methods can differ much. By a learned potential, the surface with 2 NH₃ on its Al atom is metastable by about 0.7 eV. Its own record lists a doubt.", "r²SCAN+rVV10": -1.04, "HSE06-D3(BJ)": -1.02, "rev-vdW-DF2": -0.96, "RPBE": -0.45, "ωB97M-V": -1.0}], "agreement": {"margin": 0.03, "all methods but RPBE": {"on_each_member's_sign": {"agree": 2, "disagree": 0}, "on_each_pair's_order": {"agree": 1, "disagree": 0}}, "all methods": {"on_each_member's_sign": {"agree": 2, "disagree": 0}, "on_each_pair's_order": {"agree": 1, "disagree": 0}}, "HSE06-D3(BJ) against r²SCAN+rVV10": {"on_each_member's_sign": {"agree": 2, "disagree": 0}, "on_each_pair's_order": {"agree": 1, "disagree": 0}, "mean_difference": 0.005, "mean_absolute_difference_as_percent_of_the_mean_size": 1.0, "mean_absolute_difference_in_changes_between_members_as_percent_of_their_mean_size": 3.1}, "rev-vdW-DF2 against r²SCAN+rVV10": {"on_each_member's_sign": {"agree": 2, "disagree": 0}, "on_each_pair's_order": {"agree": 1, "disagree": 0}, "mean_difference": 0.1, "mean_absolute_difference_as_percent_of_the_mean_size": 6.5, "mean_absolute_difference_in_changes_between_members_as_percent_of_their_mean_size": 4.1}, "ωB97M-V against r²SCAN+rVV10": {"on_each_member's_sign": {"agree": 2, "disagree": 0}, "on_each_pair's_order": {"agree": 1, "disagree": 0}, "mean_difference": 0.055, "mean_absolute_difference_as_percent_of_the_mean_size": 3.6, "mean_absolute_difference_in_changes_between_members_as_percent_of_their_mean_size": 3.1}, "RPBE against r²SCAN+rVV10": {"on_each_member's_sign": {"agree": 2, "disagree": 0}, "on_each_pair's_order": {"agree": 1, "disagree": 0}, "mean_difference": 0.51, "mean_absolute_difference_as_percent_of_the_mean_size": 33.3, "mean_absolute_difference_in_changes_between_members_as_percent_of_their_mean_size": 16.3}}}, {"quantity": "the energy for the atom to leave with its ligands, in eV", "methods_and_checks": ["A model of a step in thermal atomic layer etching. Materials and reagents are varied systematically, so this pair needn't be a known or workable etch. Each value is the energy of its equation's right side less the left, so a large positive one is a very unfavourable step. What isn't in square brackets is a gas. Each gas is the one written molecule, though some would condense or form dimers, as those of Al and Ga do strongly. Plane-wave PAW DFT, with no zero-point terms. Learned potentials proposed the structures, r²SCAN+rVV10 converged them, and any other method is a single point on those. RPBE has no dispersion term, so can put a state that dispersion binds, as it does a large adsorbed molecule, far too high. This sort of step hasn't been checked against measurements on surfaces. With two or more ligands on the atom, one search alone can miss a far lower form. "], "members": [{"member": "1", "note": "[Al with 1 NH₃] → [vacancy] + AlF₃(NH₃). It starts from a rebuilt surface, 0.97 eV below the prepared one in r²SCAN+rVV10, in which the Al atom has moved 5.5 Å and has 3 F and 3 O as neighbours. With 1 NH₃, 1 of the surface's own F has gone to a new site, and that state's energy includes this, on which the methods can differ much. Its own record lists a doubt.", "r²SCAN+rVV10": 4.6, "HSE06-D3(BJ)": 4.5, "rev-vdW-DF2": 4.08, "RPBE": 2.96, "ωB97M-V": 4.45}, {"member": "2", "note": "[Al with 2 NH₃] → [vacancy] + AlF₃(NH₃)₂. It starts from a rebuilt surface, 0.97 eV below the prepared one in r²SCAN+rVV10, in which the Al atom has moved 5.5 Å and has 3 F and 3 O as neighbours. With 2 NH₃, 2 of the surface's own F have gone to new sites, and that state's energy includes this, on which the methods can differ much. By a learned potential, the surface with 2 NH₃ on its Al atom is metastable by about 0.7 eV. Its own record lists a doubt.", "r²SCAN+rVV10": 4.67, "HSE06-D3(BJ)": 4.63, "rev-vdW-DF2": 4.19, "RPBE": 2.79, "ωB97M-V": 4.54}], "agreement": {"margin": 0.03, "all methods but RPBE": {"on_each_member's_sign": {"agree": 2, "disagree": 0}, "on_each_pair's_order": {"agree": 1, "disagree": 0}}, "all methods": {"on_each_member's_sign": {"agree": 2, "disagree": 0}, "on_each_pair's_order": {"agree": 0, "disagree": 1}}, "HSE06-D3(BJ) against r²SCAN+rVV10": {"on_each_member's_sign": {"agree": 2, "disagree": 0}, "on_each_pair's_order": {"agree": 1, "disagree": 0}, "mean_difference": -0.07, "mean_absolute_difference_as_percent_of_the_mean_size": 1.5, "mean_absolute_difference_in_changes_between_members_as_percent_of_their_mean_size": 85.7}, "rev-vdW-DF2 against r²SCAN+rVV10": {"on_each_member's_sign": {"agree": 2, "disagree": 0}, "on_each_pair's_order": {"agree": 1, "disagree": 0}, "mean_difference": -0.5, "mean_absolute_difference_as_percent_of_the_mean_size": 10.8, "mean_absolute_difference_in_changes_between_members_as_percent_of_their_mean_size": 57.1}, "ωB97M-V against r²SCAN+rVV10": {"on_each_member's_sign": {"agree": 2, "disagree": 0}, "on_each_pair's_order": {"agree": 1, "disagree": 0}, "mean_difference": -0.14, "mean_absolute_difference_as_percent_of_the_mean_size": 3.0, "mean_absolute_difference_in_changes_between_members_as_percent_of_their_mean_size": 28.6}, "RPBE against r²SCAN+rVV10": {"on_each_member's_sign": {"agree": 2, "disagree": 0}, "on_each_pair's_order": {"agree": 0, "disagree": 1}, "mean_difference": -1.76, "mean_absolute_difference_as_percent_of_the_mean_size": 38.0, "mean_absolute_difference_in_changes_between_members_as_percent_of_their_mean_size": 342.9}}}, {"quantity": "the energy of the whole removal from this site, in eV", "methods_and_checks": ["A model of a step in thermal atomic layer etching. Materials and reagents are varied systematically, so this pair needn't be a known or workable etch. Each value is the energy of its equation's right side less the left, so a large positive one is a very unfavourable step. What isn't in square brackets is a gas. Each gas is the one written molecule, though some would condense or form dimers, as those of Al and Ga do strongly. Plane-wave PAW DFT, with no zero-point terms. Learned potentials proposed the structures, r²SCAN+rVV10 converged them, and any other method is a single point on those. RPBE has no dispersion term, so can put a state that dispersion binds, as it does a large adsorbed molecule, far too high. This sort of step hasn't been checked against measurements on surfaces. With two or more ligands on the atom, one search alone can miss a far lower form. "], "members": [{"member": "1", "note": "[surface] + NH₃ → [vacancy] + AlF₃(NH₃). It starts from a rebuilt surface, 0.97 eV below the prepared one in r²SCAN+rVV10, in which the Al atom has moved 5.5 Å and has 3 F and 3 O as neighbours. Its own record lists a doubt.", "r²SCAN+rVV10": 2.58, "HSE06-D3(BJ)": 2.47, "rev-vdW-DF2": 2.18, "RPBE": 1.37, "ωB97M-V": 2.51}, {"member": "2", "note": "[surface] + 2 NH₃ → [vacancy] + AlF₃(NH₃)₂. It starts from a rebuilt surface, 0.97 eV below the prepared one in r²SCAN+rVV10, in which the Al atom has moved 5.5 Å and has 3 F and 3 O as neighbours. Its own record lists a doubt.", "r²SCAN+rVV10": 1.61, "HSE06-D3(BJ)": 1.57, "rev-vdW-DF2": 1.34, "RPBE": 0.75, "ωB97M-V": 1.59}], "agreement": {"margin": 0.03, "all methods but RPBE": {"on_each_member's_sign": {"agree": 2, "disagree": 0}, "on_each_pair's_order": {"agree": 1, "disagree": 0}}, "all methods": {"on_each_member's_sign": {"agree": 2, "disagree": 0}, "on_each_pair's_order": {"agree": 1, "disagree": 0}}, "HSE06-D3(BJ) against r²SCAN+rVV10": {"on_each_member's_sign": {"agree": 2, "disagree": 0}, "on_each_pair's_order": {"agree": 1, "disagree": 0}, "mean_difference": -0.075, "mean_absolute_difference_as_percent_of_the_mean_size": 3.6, "mean_absolute_difference_in_changes_between_members_as_percent_of_their_mean_size": 7.2}, "rev-vdW-DF2 against r²SCAN+rVV10": {"on_each_member's_sign": {"agree": 2, "disagree": 0}, "on_each_pair's_order": {"agree": 1, "disagree": 0}, "mean_difference": -0.335, "mean_absolute_difference_as_percent_of_the_mean_size": 16.0, "mean_absolute_difference_in_changes_between_members_as_percent_of_their_mean_size": 13.4}, "ωB97M-V against r²SCAN+rVV10": {"on_each_member's_sign": {"agree": 2, "disagree": 0}, "on_each_pair's_order": {"agree": 1, "disagree": 0}, "mean_difference": -0.045, "mean_absolute_difference_as_percent_of_the_mean_size": 2.1, "mean_absolute_difference_in_changes_between_members_as_percent_of_their_mean_size": 5.2}, "RPBE against r²SCAN+rVV10": {"on_each_member's_sign": {"agree": 2, "disagree": 0}, "on_each_pair's_order": {"agree": 1, "disagree": 0}, "mean_difference": -1.04, "mean_absolute_difference_as_percent_of_the_mean_size": 49.4, "mean_absolute_difference_in_changes_between_members_as_percent_of_their_mean_size": 36.1}}}]}